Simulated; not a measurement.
{"formula": "Tl3InAt4", "space_group": "I4/mmm", "property": "Bader charges", "method": {"name": "r²SCAN+rVV10, with Bader's analysis of the density", "program": "our DFT code", "known_error": "In our tests on over 100 crystals, our DFT code's and VASP's mean charges of an element differed by 0.01 e in the median, and by about 0.3 e at most, in perchlorates, where our DFT code's match a calculation with all the electrons."}, "notes": ["A Bader charge is not an oxidation state: in a salt it's usually smaller, and in an alloy it also counts how the atoms share the space.", "Our own script averages the atoms' charges, and gives any maximum of the density on a bond between two like atoms of a non-metal or metalloid to those atoms.", "The values leave out spin–orbit coupling.", "The remaining notes are on the crystal's structure and ground state.", "Nearly all the compounds of At from which the hull is built are copies of like elements' compounds, so a missing competing phase is likelier than usual.", "Spin–orbit coupling, left out unless a result names it, is strong in At. In our r²SCAN tests it raised four astatides' formation energies by 0.2 eV per At atom, lowered KAtF₄'s by as much, and narrowed the astatides' gaps by up to 0.9 eV.", "The ground state's two gaps alone don't show whether spin–orbit coupling has inverted the bands.", "Without spin–orbit coupling, a narrow gap in r²SCAN+rVV10 of a compound of Sb, Te, Hg or Tl can be too wide as well as too narrow.", "With spin–orbit coupling a gap in r²SCAN+rVV10 is usually too narrow, unless the bands are inverted, so it needn't be nearer the real one than the gap without."], "values": {"mean_charges_e": {"Tl": 0.52, "In": 0.56, "At": -0.53}, "mean_basin_volumes_Å3": {"Tl": 34.0, "In": 33.2, "At": 53.3}}, "structure": {"cell": {"a": 7.037, "c": 14.076}, "sites": [["Tl", "2a", 0, 0, 0], ["Tl", "4d", 0, 0.5, 0.25], ["In", "2b", 0, 0, 0.5], ["At", "4c", 0, 0.5, 0], ["At", "4e", 0, 0, 0.2514]], "relaxed_in": "r²SCAN+rVV10", "starting_structure": "a guess, made by putting other elements into another crystal's structure, with its cell estimated from like compounds, by learned potentials and a fit to DFT's volumes"}, "ground_state": {"method": "r²SCAN+rVV10", "program": "our DFT code", "energy_above_hull_meV_per_atom": 25, "magnetic_order": "none"}, "run_times": {"this_property": ["Our DFT code, r²SCAN+rVV10 single point with Bader charges (8 atoms, 147 k-points): 33 s on 4 vCPUs (Intel Xeon)."]}}